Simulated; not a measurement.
{"material": "C2/m As₂Te₃(100) on Pnma LaBO₃(100)", "family": "junctions of semiconductors and insulators", "design": {"substrate": "LaBO3", "film": "As2Te3", "fit": 1}, "method": "One abrupt interface between two stoichiometric slabs in vacuum, at 0 K, with the film strained to the substrate. Indices are on the axes of each space group's standard setting. Each crystal was relaxed beforehand in r²SCAN+rVV10 in VASP. The learned potential PET-MAD ranked its faces and endings, and with D3 chose the arrangement, and but for magnetic metals and some other magnets set the film's thinning and inner displacements and each slab's far face, which DFT holds as they are. r²SCAN+rVV10 in our DFT code (PAW, 480 eV, dipole correction) relaxed up to 6 Å on each side of the interface, and the same atoms of each slab alone, for up to three pairs of endings. The values are those of the pair with the highest work of separation less the cost of its two cuts, which is the potential's less what the bare slabs gain in DFT. Band edges are those of the unstrained bulk crystals in HSE06, plus any spin–orbit shift from r²SCAN in VASP, lined up by the atoms' potentials in each slab's middle, and followed to the interface along any field there.", "check_against_measurements": {"summary": "The valence offsets were compared with published measurements on 103 pairs, whatever face was measured, and the conduction offsets on 40, many of them derived from measured gaps. They were 0.91 and 0.93 eV off (root mean square). Half of the valence offsets were within 0.38 eV, but 19 missed by over 1 eV, and the worst by 3.9 eV. Sorted afterwards, those with a face that is said to be made neutral by a partly filled plane, or with a warning of a field, did no better than predicting no change, and those with a gap of over 6 eV were about 1.2 eV off. The work and the dipole are unchecked. About a fifth of the library was added after this comparison: most of its magnets, ordered alloys and semimetals, every crystal of over 24 atoms, and those with Pr, Nd or a noble gas.", "properties": {"valence offset": {"bar": "missed, with a mean error in a change of 0.92 eV, against a bar of 0.35 and 1.76 for predicting no change", "least_change_taken_as_resolved": "0.95 eV"}, "conduction offset": {"bar": "missed, with a mean error in a change of 0.70 eV, against a bar of 0.35 and 1.42 for predicting no change", "least_change_taken_as_resolved": "0.95 eV"}}}, "known_limit": "Our DFT code often warns that a k-mesh, which is shifted off Γ, lacks the crystal's symmetry. For 107 bulk crystals with that warning, the HSE06 gaps were within 0.1 eV of VASP's. Its effect on the slabs is untested.", "warnings": ["Spin–orbit coupling may close or invert As₂Te₃'s gap, which these edges don't allow for, so they may be out by a few tenths of an eV.", "Nothing tests how far the two crystals would react in time, or whether this interface could be grown. Other faces, endings or oxygen contents can give very different values."], "substrate": {"formula": "LaBO3", "space_group": "Pnma", "lattice_lengths_A": [5.806, 5.108, 8.235], "face": "(100)", "cells_in_the_ending": 1, "outer_planes_before_relaxing": "BO₃, La₂ at 1.0 Å, BO₃ at 1.9 Å, BO₃ at 2.9 Å", "on_the_relaxed_bare_face": "each element's outermost atom lies at a depth of 0.0 Å for B, 0.0 Å for O and 0.8 Å for La", "hse06_gap_eV": 6.73, "r2scan_rvv10_gap_without_spin_orbit_coupling_eV": 5.33, "spin_orbit_coupling_included": true, "bare_ionisation_energy_eV": 7.16, "bare_electron_affinity_eV": 0.43}, "film": {"formula": "As2Te3", "space_group": "C2/m", "lattice_lengths_A": [14.653, 4.022, 10.022], "face": "(100)", "cells_in_the_ending": 1, "outer_planes_before_relaxing": "Te, AsTe at 1.3 Å, AsTe at 2.6 Å", "on_the_relaxed_bare_face": "each element's outermost atom lies at a depth of 0.0 Å for Te and 1.2 Å for As", "note": "The lattice lengths are the unstrained crystal's, and the bare levels the strained film's.", "hse06_gap_eV": 0.67, "r2scan_rvv10_gap_without_spin_orbit_coupling_eV": 0.57, "spin_orbit_coupling_included": true, "bare_ionisation_energy_eV": 4.9, "bare_electron_affinity_eV": 4.24}, "fit": "2 cells of As₂Te₃(100) on 2 of LaBO₃(100), with [010] along [001], in 84.1 Å² and 220 atoms; the film is strained by +2.4% and +1.9% in the plane and −0.8% along its normal", "values": {"valence_offset_eV": 2.25, "conduction_offset_eV": -3.82, "work_of_separation_J_per_m2": 0.3, "shortest_distance_across_A": 3.08, "interface_dipole_eV": -0.01, "alignment": "straddling (type I), with the lower conduction edge in As₂Te₃ and the higher valence edge in As₂Te₃"}, "standard_errors": {}, "definitions": {"valence_offset_eV": "The film's valence edge less the substrate's.", "conduction_offset_eV": "The film's conduction edge less the substrate's.", "work_of_separation_J_per_m2": "The energy to part the interface into two relaxed slabs, with the film still strained.", "shortest_distance_across_A": "The shortest distance between an atom of the substrate and one of the film.", "interface_dipole_eV": "How far joining raises the film's levels against the substrate's, from where a common vacuum level puts them."}, "search": ["the learned potential PET-MAD, with D3's dispersion, relaxed 32 placings, and has a work of separation of 0.33 J/m² for this one", "LaBO₃ ends, before relaxing and in one cell of its face, in BO₃, La₂ at 1.0 Å, BO₃ at 1.9 Å, BO₃ at 2.9 Å", "As₂Te₃ ends, before relaxing and in one cell of its face, in Te, AsTe at 1.3 Å, AsTe at 2.6 Å"], "other_endings": [], "bonding": "shortest distance across 3.08 Å (Te–O, the film's atom first); contacts within 1.17 times their covalent radii and 0.7 Å of both atoms' shortest: Te–La 3.6 per nm² at 3.25–3.88 Å", "structure": {"cell_A": [[0.0, 8.235, 0.0], [-10.217, 0.0, 0.0], [0.0, 0.0, 64.0]], "symbols": "B O O O La La O O O B B O O O La La O O O B B O O O La La O O O B B O O O La La O O O B B O O O La La O O O B B O O O La La O O O B B O O O La La O O O B B O O O La La O O O B B O O O La La O O O B B O O O La La O O O B B O O O La La O O O B B O O O La La O O O B B O O O La La O O O B B O O O La La O O O B Te As Te As Te Te As Te As Te Te As Te As Te Te As Te As Te Te As Te As Te Te As Te As Te Te As Te As Te Te As Te As Te Te As Te As Te Te As Te As Te Te As Te As Te Te As Te As Te Te As Te As Te Te As Te As Te Te As Te As Te Te As Te As Te", "substrate_atoms": 140, "positions_from_the_learned_potential_A": [[-3.83, 2.05, 7.48], [-5.01, 2.78, 7.6], [-2.66, 2.78, 7.6], [-3.83, 0.69, 7.51], [-3.83, 4.7, 8.47], [-1.28, 0.89, 8.31], [-1.28, 4.76, 9.28], [-0.08, 6.81, 9.21], [-2.46, 6.81, 9.2], [-1.28, 6.14, 9.27], [-3.83, 2.14, 10.31], [-5.02, 1.47, 10.33], [-2.64, 1.47, 10.34], [-3.83, 3.52, 10.44], [-3.83, 7.56, 11.14], [-1.28, 3.44, 11.32], [-1.28, 7.64, 12.12], [-0.09, 5.58, 12.18], [-2.46, 5.58, 12.18], [-1.28, 6.28, 12.2], [-3.83, 1.97, 13.19], [-5.02, 2.66, 13.21], [-2.64, 2.66, 13.21], [-3.83, 0.6, 13.27], [-3.83, 4.81, 14.11], [-1.28, 0.7, 14.19], [-1.28, 4.72, 15.03], [-0.09, 6.78, 15.09], [-2.46, 6.78, 15.09], [-1.28, 6.08, 15.11], [-3.83, 2.15, 16.09], [-5.02, 1.45, 16.11], [-2.64, 1.45, 16.11], [-3.83, 3.52, 16.17], [-3.83, 7.54, 17.01], [-1.28, 3.42, 17.09], [-1.28, 7.64, 17.93], [-0.09, 5.57, 17.99], [-2.46, 5.57, 17.99], [-1.28, 6.27, 18.02], [-3.83, 1.97, 18.99], [-5.02, 2.66, 19.02], [-2.64, 2.66, 19.02], [-3.83, 0.6, 19.08], [-3.83, 4.81, 19.92], [-1.28, 0.7, 20.0], [-1.28, 4.72, 20.83], [-0.09, 6.78, 20.9], [-2.46, 6.78, 20.9], [-1.28, 6.08, 20.92], [-3.83, 2.16, 21.9], [-5.02, 1.46, 21.91], [-2.65, 1.46, 21.92], [-3.83, 3.52, 21.98], [-3.83, 7.56, 22.79], [-1.26, 3.43, 22.95], [-1.27, 7.64, 23.7], [-0.08, 5.57, 23.76], [-2.46, 5.58, 23.72], [-1.27, 6.26, 23.79], [-3.83, 1.98, 24.82], [-5.02, 2.65, 24.85], [-2.64, 2.67, 24.86], [-3.82, 0.61, 24.85], [-3.86, 4.92, 25.67], [-1.29, 0.58, 25.73], [-1.19, 4.75, 26.54], [-0.09, 6.87, 26.46], [-2.44, 6.8, 26.47], [-1.25, 6.1, 26.57], [-8.94, 2.05, 7.48], [-10.11, 2.78, 7.6], [-7.76, 2.78, 7.6], [-8.94, 0.69, 7.51], [-8.94, 4.7, 8.47], [-6.39, 0.89, 8.31], [-6.39, 4.76, 9.28], [-5.19, 6.81, 9.21], [-7.57, 6.81, 9.2], [-6.38, 6.14, 9.27], [-8.94, 2.14, 10.31], [-10.13, 1.47, 10.33], [-7.75, 1.47, 10.34], [-8.94, 3.52, 10.44], [-8.94, 7.56, 11.14], [-6.39, 3.44, 11.32], [-6.38, 7.64, 12.12], [-5.2, 5.58, 12.18], [-7.57, 5.58, 12.18], [-6.39, 6.28, 12.2], [-8.94, 1.97, 13.19], [-10.13, 2.66, 13.21], [-7.75, 2.66, 13.21], [-8.94, 0.6, 13.27], [-8.94, 4.81, 14.11], [-6.39, 0.7, 14.19], [-6.39, 4.72, 15.03], [-5.2, 6.78, 15.09], [-7.57, 6.78, 15.09], [-6.39, 6.08, 15.11], [-8.94, 2.15, 16.09], [-10.13, 1.45, 16.11], [-7.75, 1.45, 16.11], [-8.94, 3.52, 16.17], [-8.94, 7.54, 17.01], [-6.39, 3.42, 17.09], [-6.39, 7.64, 17.93], [-5.2, 5.57, 17.99], [-7.57, 5.57, 17.99], [-6.39, 6.27, 18.02], [-8.94, 1.97, 18.99], [-10.13, 2.66, 19.02], [-7.75, 2.66, 19.02], [-8.94, 0.6, 19.08], [-8.94, 4.81, 19.92], [-6.39, 0.7, 20.0], [-6.39, 4.72, 20.83], [-5.2, 6.78, 20.9], [-7.57, 6.78, 20.9], [-6.39, 6.08, 20.92], [-8.94, 2.15, 21.9], [-10.12, 1.45, 21.92], [-7.76, 1.45, 21.92], [-8.94, 3.51, 21.98], [-8.94, 7.54, 22.83], [-6.41, 3.42, 22.95], [-6.38, 7.64, 23.71], [-5.21, 5.57, 23.7], [-7.58, 5.59, 23.79], [-6.39, 6.27, 23.8], [-8.93, 1.99, 24.84], [-10.13, 2.65, 24.88], [-7.75, 2.67, 24.88], [-8.93, 0.61, 24.88], [-8.93, 4.96, 25.83], [-6.37, 0.57, 25.75], [-6.41, 4.74, 26.56], [-5.21, 6.81, 26.43], [-7.55, 6.85, 26.58], [-6.39, 6.1, 26.61], [-5.65, 1.22, 56.52], [-4.32, 7.39, 55.32], [-8.97, 3.27, 55.15], [-7.35, 1.21, 54.0], [-1.9, 1.2, 53.76], [-5.48, 3.27, 52.98], [-0.07, 7.38, 52.73], [-8.66, 1.2, 51.6], [-3.17, 1.19, 51.46], [-1.82, 7.4, 50.26], [-6.18, 3.23, 49.28], [-4.84, 1.22, 48.07], [-9.56, 1.2, 47.9], [-7.92, 3.26, 46.8], [-2.56, 3.26, 46.55], [-6.06, 1.18, 45.75], [-0.69, 1.18, 45.5], [-9.26, 3.25, 44.39], [-3.77, 3.25, 44.21], [-2.43, 1.22, 43.01], [-6.78, 1.18, 42.03], [-5.44, 7.39, 40.82], [-10.17, 3.25, 40.65], [-8.53, 1.21, 39.55], [-3.16, 1.2, 39.3], [-6.66, 3.24, 38.5], [-1.29, 7.36, 38.25], [-9.87, 1.19, 37.15], [-4.38, 1.19, 36.97], [-3.03, 7.4, 35.77], [-7.38, 3.23, 34.79], [-6.07, 1.19, 33.53], [-0.6, 1.18, 33.42], [-9.17, 3.25, 32.29], [-3.78, 3.21, 32.2], [-7.36, 1.16, 31.23], [-1.9, 1.18, 31.07], [-0.31, 3.3, 29.9], [-5.03, 3.24, 29.9], [-3.83, 1.21, 28.48], [-5.65, 5.33, 56.52], [-4.32, 3.28, 55.32], [-8.97, 7.39, 55.15], [-7.35, 5.33, 54.0], [-1.9, 5.32, 53.76], [-5.48, 7.39, 52.98], [-0.07, 3.26, 52.73], [-8.66, 5.32, 51.6], [-3.17, 5.31, 51.46], [-1.82, 3.28, 50.26], [-6.18, 7.35, 49.28], [-4.84, 5.33, 48.07], [-9.56, 5.31, 47.9], [-7.92, 7.38, 46.8], [-2.56, 7.38, 46.55], [-6.06, 5.3, 45.75], [-0.69, 5.3, 45.5], [-9.26, 7.37, 44.39], [-3.77, 7.37, 44.21], [-2.43, 5.34, 43.01], [-6.78, 5.29, 42.03], [-5.44, 3.27, 40.82], [-10.17, 7.37, 40.65], [-8.53, 5.32, 39.55], [-3.16, 5.32, 39.3], [-6.66, 7.36, 38.5], [-1.29, 3.24, 38.25], [-9.87, 5.31, 37.15], [-4.38, 5.31, 36.97], [-3.03, 3.28, 35.77], [-7.38, 7.35, 34.79], [-6.08, 5.29, 33.55], [-0.49, 5.29, 33.54], [-9.16, 7.36, 32.31], [-3.82, 7.38, 32.1], [-7.35, 5.3, 31.23], [-1.89, 5.3, 31.2], [-0.33, 7.35, 29.92], [-5.01, 7.32, 29.76], [-3.59, 5.22, 28.87]], "relaxed_positions_A": [[-3.83, 2.05, 7.48], [-5.01, 2.78, 7.6], [-2.66, 2.78, 7.6], [-3.83, 0.69, 7.51], [-3.83, 4.7, 8.47], [-1.28, 0.89, 8.31], [-1.28, 4.76, 9.28], [-0.08, 6.81, 9.21], [-2.46, 6.81, 9.2], [-1.28, 6.14, 9.27], [-3.83, 2.14, 10.31], [-5.02, 1.47, 10.33], [-2.64, 1.47, 10.34], [-3.83, 3.52, 10.44], [-3.83, 7.56, 11.14], [-1.28, 3.44, 11.32], [-1.28, 7.64, 12.12], [-0.09, 5.58, 12.18], [-2.46, 5.58, 12.18], [-1.28, 6.28, 12.2], [-3.83, 1.97, 13.19], [-5.02, 2.66, 13.21], [-2.64, 2.66, 13.21], [-3.83, 0.6, 13.27], [-3.83, 4.81, 14.11], [-1.28, 0.7, 14.19], [-1.28, 4.72, 15.03], [-0.09, 6.78, 15.09], [-2.46, 6.78, 15.09], [-1.28, 6.08, 15.11], [-3.83, 2.15, 16.09], [-5.02, 1.45, 16.11], [-2.64, 1.45, 16.11], [-3.83, 3.52, 16.17], [-3.83, 7.54, 17.01], [-1.28, 3.42, 17.09], [-1.28, 7.64, 17.93], [-0.09, 5.57, 17.99], [-2.46, 5.57, 17.99], [-1.28, 6.27, 18.02], [-3.83, 1.97, 18.99], [-5.02, 2.66, 19.02], [-2.64, 2.66, 19.02], [-3.83, 0.6, 19.08], [-3.83, 4.81, 19.92], [-1.28, 0.7, 20.0], [-1.28, 4.72, 20.83], [-0.09, 6.78, 20.9], [-2.46, 6.78, 20.9], [-1.28, 6.08, 20.92], [-3.83, 2.17, 21.91], [-5.02, 1.47, 21.92], [-2.65, 1.47, 21.93], [-3.83, 3.53, 22.0], [-3.83, 7.57, 22.78], [-1.26, 3.44, 22.95], [-1.27, 7.65, 23.68], [-0.08, 5.59, 23.77], [-2.46, 5.59, 23.74], [-1.27, 6.27, 23.78], [-3.83, 2.0, 24.83], [-5.02, 2.67, 24.87], [-2.64, 2.68, 24.88], [-3.82, 0.62, 24.86], [-3.85, 4.93, 25.66], [-1.27, 0.59, 25.69], [-1.21, 4.78, 26.58], [-0.1, 6.88, 26.49], [-2.45, 6.83, 26.52], [-1.26, 6.13, 26.6], [-8.94, 2.05, 7.48], [-10.11, 2.78, 7.6], [-7.76, 2.78, 7.6], [-8.94, 0.69, 7.51], [-8.94, 4.7, 8.47], [-6.39, 0.89, 8.31], [-6.39, 4.76, 9.28], [-5.19, 6.81, 9.21], [-7.57, 6.81, 9.2], [-6.38, 6.14, 9.27], [-8.94, 2.14, 10.31], [-10.13, 1.47, 10.33], [-7.75, 1.47, 10.34], [-8.94, 3.52, 10.44], [-8.94, 7.56, 11.14], [-6.39, 3.44, 11.32], [-6.38, 7.64, 12.12], [-5.2, 5.58, 12.18], [-7.57, 5.58, 12.18], [-6.39, 6.28, 12.2], [-8.94, 1.97, 13.19], [-10.13, 2.66, 13.21], [-7.75, 2.66, 13.21], [-8.94, 0.6, 13.27], [-8.94, 4.81, 14.11], [-6.39, 0.7, 14.19], [-6.39, 4.72, 15.03], [-5.2, 6.78, 15.09], [-7.57, 6.78, 15.09], [-6.39, 6.08, 15.11], [-8.94, 2.15, 16.09], [-10.13, 1.45, 16.11], [-7.75, 1.45, 16.11], [-8.94, 3.52, 16.17], [-8.94, 7.54, 17.01], [-6.39, 3.42, 17.09], [-6.39, 7.64, 17.93], [-5.2, 5.57, 17.99], [-7.57, 5.57, 17.99], [-6.39, 6.27, 18.02], [-8.94, 1.97, 18.99], [-10.13, 2.66, 19.02], [-7.75, 2.66, 19.02], [-8.94, 0.6, 19.08], [-8.94, 4.81, 19.92], [-6.39, 0.7, 20.0], [-6.39, 4.72, 20.83], [-5.2, 6.78, 20.9], [-7.57, 6.78, 20.9], [-6.39, 6.08, 20.92], [-8.94, 2.16, 21.91], [-10.13, 1.46, 21.93], [-7.75, 1.46, 21.93], [-8.94, 3.52, 22.0], [-8.94, 7.56, 22.81], [-6.4, 3.43, 22.94], [-6.39, 7.65, 23.69], [-5.21, 5.59, 23.72], [-7.58, 5.6, 23.79], [-6.39, 6.28, 23.79], [-8.93, 2.0, 24.86], [-10.13, 2.67, 24.91], [-7.74, 2.68, 24.91], [-8.93, 0.62, 24.89], [-8.93, 4.98, 25.81], [-6.37, 0.58, 25.72], [-6.43, 4.77, 26.61], [-5.21, 6.83, 26.49], [-7.55, 6.88, 26.6], [-6.39, 6.12, 26.64], [-5.66, 1.19, 56.57], [-4.33, 7.37, 55.37], [-8.98, 3.24, 55.19], [-7.36, 1.19, 54.05], [-1.92, 1.18, 53.81], [-5.49, 3.25, 53.03], [-0.09, 7.36, 52.78], [-8.67, 1.17, 51.64], [-3.18, 1.17, 51.5], [-1.84, 7.38, 50.31], [-6.19, 3.21, 49.32], [-4.85, 1.19, 48.12], [-9.58, 1.17, 47.95], [-7.94, 3.24, 46.84], [-2.57, 3.23, 46.59], [-6.07, 1.16, 45.79], [-0.7, 1.16, 45.54], [-9.28, 3.23, 44.44], [-3.78, 3.23, 44.26], [-2.44, 1.2, 43.06], [-6.79, 1.15, 42.08], [-5.45, 7.37, 40.87], [-10.18, 3.23, 40.7], [-8.54, 1.18, 39.6], [-3.17, 1.18, 39.35], [-6.67, 3.22, 38.55], [-1.3, 7.34, 38.3], [-9.88, 1.17, 37.19], [-4.39, 1.17, 37.01], [-3.04, 7.38, 35.82], [-7.4, 3.21, 34.83], [-6.06, 1.16, 33.57], [-0.59, 1.13, 33.49], [-9.15, 3.21, 32.38], [-3.79, 3.17, 32.26], [-7.38, 1.14, 31.29], [-1.91, 1.11, 31.15], [-0.35, 3.22, 30.0], [-5.01, 3.21, 29.95], [-3.8, 1.16, 28.56], [-5.66, 5.31, 56.57], [-4.33, 3.25, 55.37], [-8.98, 7.36, 55.19], [-7.36, 5.31, 54.05], [-1.92, 5.29, 53.81], [-5.49, 7.36, 53.03], [-0.09, 3.24, 52.78], [-8.67, 5.29, 51.64], [-3.18, 5.29, 51.5], [-1.84, 3.26, 50.31], [-6.19, 7.33, 49.32], [-4.85, 5.31, 48.12], [-9.58, 5.29, 47.95], [-7.94, 7.36, 46.84], [-2.57, 7.35, 46.59], [-6.07, 5.28, 45.79], [-0.7, 5.28, 45.54], [-9.28, 7.35, 44.44], [-3.78, 7.35, 44.26], [-2.44, 5.32, 43.06], [-6.79, 5.27, 42.08], [-5.45, 3.25, 40.87], [-10.18, 7.35, 40.7], [-8.54, 5.3, 39.6], [-3.17, 5.29, 39.35], [-6.67, 7.34, 38.55], [-1.3, 3.22, 38.3], [-9.88, 5.29, 37.19], [-4.39, 5.29, 37.01], [-3.04, 3.26, 35.82], [-7.4, 7.33, 34.83], [-6.08, 5.26, 33.6], [-0.48, 5.26, 33.61], [-9.16, 7.29, 32.4], [-3.83, 7.33, 32.15], [-7.38, 5.26, 31.29], [-1.92, 5.25, 31.26], [-0.34, 7.28, 30.02], [-5.02, 7.27, 29.81], [-3.53, 5.2, 28.89]], "largest_force_eV_per_A": 0.038}, "run_times": ["structure search with the learned potential PET-MAD and D3 (220 atoms): 792 s on 16 vCPUs (AMD EPYC).", "r²SCAN+rVV10 potentials and edges of a bulk crystal in our DFT code, 2 runs (10 to 20 atoms): 6 to 9 s each on 16 vCPUs (AMD EPYC).", "HSE06 band edges of a bulk crystal in our DFT code, 2 runs (10 to 20 atoms): 14 to 19 s each on 16 vCPUs (AMD EPYC).", "r²SCAN+rVV10 relaxation of a slab in our DFT code, 3 runs (80 to 220 atoms): 137 to 1,371 s each on 16 vCPUs (Intel Xeon).", "r²SCAN+rVV10 single point of a slab in our DFT code, 3 runs (80 to 220 atoms): 86 to 628 s each on 16 vCPUs (Intel Xeon)."]}